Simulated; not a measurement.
{"title": "Diffusion of S through RhAl, as an interstitial", "series": ["Light impurities in RhAl, between the sites", "S in intermetallic compounds, between the sites"], "method": "Plane-wave PAW DFT in VASP 6.6.1, in a neutral periodic cell of the ideal crystal, of fixed size, with no spin–orbit coupling. The supercells have no spin, though PBEsol tested the guest's main structures for a moment. The learned potentials PET-OMat-S 1.0 and PET-MAD-S 1.6 proposed structures and shaped the optimiser's steps, and give none of the values. r²SCAN relaxed them with quicker settings: a coarse 2×2×2 k-mesh, a smearing of 0.2 eV, a cutoff of 400 eV, and softer PAW datasets, some with fewer semicore shells. Those also gave the guest's force constants, by central differences with the host held still. Its final energies are single points at 500 eV, with the recommended or harder datasets, on a 5×5×5 mesh in the coarse mesh's density (Harris's energy), extrapolated from a smearing of 0.1 eV to none. For those each structure was given any symmetry that it had within 0.1 Å, and stretched to those datasets' lattice, which was relaxed at 800 eV. r²SCAN+rVV10, PBEsol and RPBE gave single points at those structures on the coarse mesh, stretched to each one's own lattice (for r²SCAN+rVV10 only to first order, by the pressure), and take r²SCAN's correction for the mesh and its force constants. Each relaxed its own gases and elements.", "search": "Between them the potentials found 5 forms and tried 58 paths. r²SCAN's runs on those that could matter numbered 5 for single points, 2 for relaxations and 1 for searches for saddles. Each new saddle that converged was followed down to its ends. Twenty random cases were searched again, harder and from another seed but with the same potentials. They gave no path that was over 0.02 eV (1%) lower. The guest may push out a host atom that stays near, but the crystal has no other defect. In a real film, grain boundaries are often much faster than the lattice.", "definitions": "A migration barrier is the highest saddle of the lowest path found on which the guest can travel without end in those directions, over its lowest form. Directions are on the conventional cell's three axes. The diffusivity is a lone interstitial's, from harmonic transition-state theory for each hop found, summed over the crystal's network of them. It counts only the guest's own vibrations, and leaves out the host's, tunnelling, recrossing, expansion, melting and changes of phase. The theory fails where a barrier is under a few kT, and an error of 0.1 eV is 0.75 decades at 400 °C. The activation energy and D₀ are those of the tangent to ln D against 1/kT. The permeability is the interstitials' steady flux times a film's thickness, with 1 bar of each named gas on one side and no guest on the other. It assumes a dilute solution, surfaces in equilibrium with the gases, and that no compound of the guest forms, so under a reactive gas it's only a coefficient, to be scaled down to the guest's real activity. A relaxation volume is the defect's swelling of the crystal at a fixed shape: the rise in the cell's pressure times its volume, over the bulk modulus for an even scaling of the perfect crystal. A free crystal's can differ much where the crystal is anisotropic or its atoms shift under pressure, and a small one even in sign. The strain energy is roughly what the even swelling would release, and hasn't been taken off.", "known_errors": "We found no sound measurement for this sort of guest and host, so these values are unchecked. In tests, a still finer mesh moved barriers by up to 0.04 eV (3%) in eight cases, harder datasets at 600 eV by up to 0.01 eV (1%) in six, and a self-consistent density by as much in five. The fine mesh's own correction can be 0.2 eV (about 10%), so the path that the coarse one chose may not be quite the lowest. The cell's size wasn't tested. Relaxation volumes come from the coarse mesh, and were up to 12% off for five interstitials, and probably about 20% for copper's vacancy, though one doubtful test gave 50%. A hop that seemed to lie well under the highest had only one single point, which can miss its top.", "doubts": ["Some of these results are doubtful; see the notes after them."], "host": {"name": "RhAl", "structure": "CsCl type", "space_group": "Pm-3m (221)", "r²SCAN lattice constants, Å": [2.979, 2.979, 2.979], "r²SCAN bulk modulus, under a uniform stretch with no relaxation, GPa": 214, "supercell": "108 sites, about 13 Å or more from their images", "formation energy, eV per atom": {"r²SCAN": -1.17, "r²SCAN+rVV10": -1.16, "PBEsol": -1.09, "RPBE": -1.07}, "r²SCAN mean Bader charges, e": {"Rh": -2.08, "Al": 2.08}}, "traps": "In r²SCAN, the Al vacancy binds this guest by 3.46 eV. In r²SCAN, the Rh vacancy binds this guest by 3.63 eV. With vacancies in equilibrium, r²SCAN has at most about 10^-13 of the guests as interstitials at 400 °C. So a measured diffusivity would be that much lower, unless the guest moves faster with vacancies, which wasn't calculated. Such traps lower the effective diffusivity, but not the steady permeation by interstitials.", "values": {"migration barrier in all three dimensions, eV": {"static": {"r²SCAN": 0.6, "r²SCAN+rVV10": 0.61, "PBEsol": 0.61, "RPBE": 0.55}, "with zero-point energies": {"r²SCAN": 0.58, "r²SCAN+rVV10": 0.59, "PBEsol": 0.6, "RPBE": 0.54}}, "agreement": "r²SCAN, r²SCAN+rVV10, PBEsol and RPBE put the lowest static barrier from 0.55 to 0.61 eV, a spread of 10% of r²SCAN's value.", "diffusivity": {"log₁₀ D, with D in m²/s": {"100 °C": {"r²SCAN": -15.0, "r²SCAN+rVV10": -15.1, "PBEsol": -15.2, "RPBE": -14.4}, "400 °C": {"r²SCAN": -11.4, "r²SCAN+rVV10": -11.5, "PBEsol": -11.5, "RPBE": -11.0}, "800 °C": {"r²SCAN": -9.7, "r²SCAN+rVV10": -9.8, "PBEsol": -9.8, "RPBE": -9.5}}, "activation energy at 400 °C, eV": {"r²SCAN": 0.6, "r²SCAN+rVV10": 0.61, "PBEsol": 0.61, "RPBE": 0.55}, "log₁₀ D₀ at 400 °C, with D₀ in m²/s": {"r²SCAN": -6.9, "r²SCAN+rVV10": -6.9, "PBEsol": -6.9, "RPBE": -6.9}}, "log₁₀ of the permeability, in atoms m⁻¹ s⁻¹": {"under S₂": {"100 °C": {"r²SCAN": -60.4, "r²SCAN+rVV10": -59.5, "PBEsol": -51.9, "RPBE": -53.9}, "400 °C": {"r²SCAN": -25.7, "r²SCAN+rVV10": -25.2, "PBEsol": -21.0, "RPBE": -22.1}, "800 °C": {"r²SCAN": -9.5, "r²SCAN+rVV10": -9.2, "PBEsol": -6.6, "RPBE": -7.3}}, "under H₂S and H₂": {"100 °C": {"r²SCAN": -68.3, "r²SCAN+rVV10": -67.4, "PBEsol": -61.8, "RPBE": -61.2}, "400 °C": {"r²SCAN": -29.0, "r²SCAN+rVV10": -28.5, "PBEsol": -25.4, "RPBE": -25.1}, "800 °C": {"r²SCAN": -10.7, "r²SCAN+rVV10": -10.4, "PBEsol": -8.4, "RPBE": -8.2}}}}, "the lowest form, in r²SCAN": {"form": "The guest lies 1.57 Å from the nearest site, which is one of Al.", "guest's nearest atoms' distances, Å": {"Al": [2.09, 2.09], "Rh": [2.18, 2.18, 2.52, 2.52]}, "guest's Bader charge, e": -1.28, "guest's Bader volume, Å³": 15.0, "quanta of the guest's vibrations, meV": [39, 52, 62], "relaxation volume, Å³": 25.4, "strain energy of the fixed cell, eV": 0.3, "atoms around the guest (x y z from it, Å)": "Al -0.63 0.00 2.00; Al -0.63 0.00 -2.00; Rh 1.11 -1.88 0.00; Rh 1.11 1.88 0.00; Rh -2.02 1.51 0.00; Rh -2.02 -1.51 0.00; Al 2.45 0.00 -1.46; Al 2.45 0.00 1.46; Al -0.51 -3.03 -1.53; Al -0.51 -3.03 1.53; Al -0.51 3.03 -1.53; Al -0.51 3.03 1.53"}, "the highest saddle for travel in all three dimensions, in r²SCAN": {"on a hop in which": "the guest moves 1.41 Å", "form": "The guest lies 1.55 Å from the nearest site, which is one of Al.", "guest's nearest atoms' distances, Å": {"Al": [2.07, 2.32, 2.32, 2.68], "Rh": [2.12, 2.12]}, "guest's Bader charge, e": -1.46, "guest's Bader volume, Å³": 15.9, "quanta of the guest's vibrations across the path, meV": [55, 67], "relaxation volume, Å³": 26.0, "strain energy of the fixed cell, eV": 0.32, "atoms around the guest (x y z from it, Å)": "Al -1.47 0.00 -1.47; Rh 0.46 -2.02 0.46; Rh 0.46 2.02 0.46; Al -1.14 0.00 2.02; Al 2.02 0.00 -1.14; Al 1.89 0.00 1.89; Rh -2.58 1.54 0.40; Rh -2.58 -1.54 0.40; Rh 0.40 1.54 -2.58; Rh 0.40 -1.54 -2.58; Al -1.13 -3.07 -1.13; Al -1.13 3.07 -1.13"}, "path": {"about": "These hops can be repeated without end, with any steps between forms that differ by under 0.35 Å, which are taken to have no barrier and aren't listed. Energies here are r²SCAN's with the quicker settings, which can be 0.1 eV or more off, over form A, which is the lowest. A form with no energy wasn't fully relaxed in DFT, and its shape may be a learned potential's.", "forms": {"A": {"energy, eV": 0.0, "form": "The guest lies 1.57 Å from the nearest site, which is one of Al.", "guest's nearest atoms' distances, Å": {"Al": [2.09, 2.09], "Rh": [2.18, 2.18, 2.52, 2.52]}}}, "hops": [{"from": "A", "to": "A", "top, eV": null, "note": "No saddle was shown to join these forms. The path is a learned potential's or a straight one, which DFT checked only by single points."}, {"from": "A", "to": "A", "in which": "the guest moves 1.41 Å", "top, eV": 0.6}]}, "notes_on_the_results": {"doubts": ["The fixed cell holds 0.30 eV of strain with the lowest interstitial, and in a larger one its energy would probably be lower by half of that or more.", "The fixed cell holds 0.32 eV of strain with the highest saddle, and in a larger one its energy would probably be lower by half of that or more."]}, "run_times": ["a perfect crystal, relaxed in r²SCAN in VASP, 4 runs (1 to 2 atoms): 44 to 87 s each on 32 vCPUs (AMD EPYC, Intel Xeon).", "a perfect crystal, relaxed in PBEsol in VASP, 3 runs (1 to 2 atoms): 27 to 45 s each on 32 vCPUs (AMD EPYC).", "a perfect crystal, relaxed in RPBE in VASP, 3 runs (1 to 2 atoms): 27 to 59 s each on 32 vCPUs (AMD EPYC).", "a perfect crystal, relaxed in r²SCAN+rVV10 in VASP, 3 runs (1 to 2 atoms): 52 to 92 s each on 32 vCPUs (AMD EPYC).", "a reference gas, relaxed in r²SCAN in VASP, with its vibrations, 3 runs (2 to 3 atoms): 197 to 384 s each on 16 vCPUs (AMD EPYC).", "a reference gas, relaxed in PBEsol in VASP, with its vibrations, 3 runs (2 to 3 atoms): 159 to 232 s each on 16 vCPUs (AMD EPYC).", "a reference gas, relaxed in RPBE in VASP, with its vibrations, 3 runs (2 to 3 atoms): 90 to 222 s each on 16 vCPUs (AMD EPYC, Intel Xeon).", "a reference gas, relaxed in r²SCAN+rVV10 in VASP, with its vibrations, 3 runs (2 to 3 atoms): 550 to 1,131 s each on 16 vCPUs (AMD EPYC, Intel Xeon).", "single points in r²SCAN and r²SCAN+rVV10 in VASP, with Bader charges by critic2, and r²SCAN's levels on the fine mesh, 3 runs (108 to 109 atoms): 2,044 to 4,440 s each on 32 vCPUs (AMD EPYC, Intel Xeon).", "a PBEsol single point in VASP, on the coarse mesh, 3 runs (108 to 109 atoms): 763 to 984 s each on 16 vCPUs (AMD EPYC, Intel Xeon).", "a RPBE single point in VASP, on the coarse mesh, 3 runs (108 to 109 atoms): 861 to 1,059 s each on 16 vCPUs (AMD EPYC, Intel Xeon).", "a search for forms and paths with the learned potential PET-OMat-S 1.0, which only proposes structures (109 atoms): 550 s on 8 vCPUs (AMD EPYC).", "a search for forms and paths with the learned potential PET-MAD-S 1.6, which only proposes structures (109 atoms): 379 s on 8 vCPUs (AMD EPYC).", "the choice of the next runs, with any further paths from the learned potential PET-OMat-S 1.0, 3 runs: 2 to 3 s each on 4 vCPUs (AMD EPYC).", "a r²SCAN single point in VASP, to screen a proposed structure, 5 runs (109 atoms): 387 to 664 s each on 16 vCPUs (AMD EPYC).", "a r²SCAN relaxation in VASP, with the guest's force constants, 2 runs (109 atoms): 2,039 to 2,167 s each on 32 vCPUs (AMD EPYC).", "a r²SCAN search for a saddle in VASP, with the guest's force constants and a descent to its ends (109 atoms): 1,951 s on 32 vCPUs (AMD EPYC).", "PBEsol single points in VASP, with and without spin, 2 runs (109 atoms): 1,192 to 1,237 s each on 16 vCPUs (AMD EPYC)."]}